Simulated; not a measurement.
{"property": "how strain changes a point defect's energies", "host": "monoclinic ZrO2", "formula": "ZrO2", "defect": "an interstitial Zr", "symbol": "Zr_i", "method": "Plane-wave PAW DFT, in a supercell of 144 sites with one k-point away from Γ, Gaussian smearing of 0.01 eV and no symmetry, at 0 K and without vibrations, dispersion or spin–orbit coupling. Each charge starts from its own lowest site, structure and spin, which a search of many sites, rebonded shapes and random moves had found in r²SCAN and HSE06, without strain. HSE06 relaxed the atoms to 0.005 eV/Å without strain, and to 0.01 at each strain of the series. DD-r²SCAN and r²SCAN each moved the atoms again, without strain. Each method has its own lattice and elastic constants, and its cutoff's middle is 510 eV in HSE06, 570 eV in DD-r²SCAN and 570 eV in r²SCAN. DD-r²SCAN is a dielectric-dependent global hybrid on r²SCAN, whose 20.6% of exact exchange is the inverse of r²SCAN's optical permittivity. Each relaxed cell was searched for lower electronic states, with an open shell's net spin held. A strained one starts from the unstrained structure and magnetic order, so another form may come lower under strain. Dipoles come from the stress less the perfect supercell's, averaged over the defect's own symmetry. Charged formation energies have Kumagai and Oba's correction, with r²SCAN's static permittivity and its slope in the strain. Their dipoles take the band edge's own slope, in place of the program's estimated offset.", "known_error": "Against measurements, and as a share of their mean size, HSE06 missed the volumes of 12 dopants in Si, Ge, GaAs and diamond by 20% on average, the pressure shifts of 16 levels in Si, Ge, GaAs and InP by 19%, and the traceless dipoles of 6 defects in Si and diamond by 26%, with every clear sign right. Most of those levels' shifts are largely the band's own. No other host was checked, and so no oxide or nitride.", "definitions": "Strain and stress are positive in tension. The conventional cell's a lies along x and its b in the plane of x and y, and tensors are listed as xx, yy, zz, yz, xz and xy. The elastic dipole is minus the formation energy's slope in the strain, with the atoms' chemical potentials fixed. The relaxation volume is that energy's slope in the pressure, where 1 Å³ is 6.24 meV/GPa. It's the crystal's change of volume at a fixed number of sites. An atom's listed neighbours are only its nearest, and may leave out bonds that are over about a tenth longer. A charged defect's values depend on where its electrons go, and have the Fermi level tied to the valence band's top unless they name the conduction band. Where a strain splits either edge, dipoles and slopes take its mean, while the series takes the highest valence state and the lowest conduction one. Under biaxial strain the crystal is a film on the named plane with a free face, and under uniaxial stress a bar along the named direction with free sides, both by linear elasticity. The values hold only for the printed form and its copies under the host's symmetry. Any form on an unlike site or along an unlike bond wasn't strained, though it can lie close in energy and have slopes of the other sign.", "notes": ["At the charge +4: The search had doubts of its own about this state, such as a rearranged host or a poor fit to a point charge.", "By the search it can also take the charge -1, 0 and +1, at which it wasn't strained.", "All the methods share a supercell and k-point that needn't have the host's symmetry. Where an unpaired electron has nearly equal orbitals to choose from, that can pick one or turn the dipole."], "host_crystal": {"space_group": "P2_1/c", "a_b_c_Å": {"HSE06": [5.15, 5.197, 5.323], "DD-r²SCAN": [5.135, 5.199, 5.305], "r²SCAN": [5.153, 5.225, 5.33]}, "β_in_HSE06_degrees": 99.6, "volume_per_atom_Å3": {"HSE06": 11.71, "DD-r²SCAN": 11.65, "r²SCAN": 11.8}, "bulk_modulus_GPa": {"HSE06": 203, "DD-r²SCAN": 185, "r²SCAN": 176}, "elastic_constants_in_HSE06_GPa": {"C11": 344, "C12": 177, "C13": 107, "C15": 45, "C22": 393, "C23": 170, "C25": -6, "C33": 293, "C35": 1, "C44": 87, "C46": -10, "C55": 92, "C66": 130}, "band_gap_eV": {"HSE06": 5.3, "DD-r²SCAN": 6.02, "r²SCAN": 4.15}, "gap_under_pressure_meV_per_GPa": {"HSE06": -3.6, "DD-r²SCAN": 1.9, "r²SCAN": 0.8}, "dipole_to_add_per_unit_charge_for_the_conduction_band_in_HSE06_eV": [0.1, 3.7, -3.5, 0.0, -2.1, 0.0]}, "states": [{"charge": 4, "net_spin_μB": 0, "structure_in_HSE06": {"point_group_within_0.1_Å": "1", "in_words": "One Zr lies between the sites, with 5 O at 1.97 to 2.16 Å, 2 O at 2.33 to 2.44 Å and 1 Zr at 2.69 Å. The host's other largest moves are Zr by 0.53 Å, O by 0.44 Å and Zr by 0.37 Å.", "nearest_atoms_Å": ["Zr 0.00 0.00 0.00", "O 0.70 -1.13 -1.48", "O 1.19 1.48 -0.51", "O -1.64 1.08 0.62", "O 0.64 0.61 1.97", "O 0.19 -1.78 1.06", "O -1.07 0.94 -1.84", "O -2.01 -1.36 0.20", "Zr -1.31 -0.47 2.30", "Zr 2.64 0.01 -1.36"]}, "Bader_charges_and_volumes_in_HSE06": "Zr +2.52 e and 9.3 Å³; the perfect host's O -1.36 e and 12.7 Å³; the perfect host's Zr +2.73 e and 9.8 Å³", "elastic_dipole_eV": {"HSE06": [17.3, 31.6, 33.8, 0.0, -3.0, 3.0], "DD-r²SCAN": [14.4, 32.7, 27.8, 0.3, -2.7, 3.3], "r²SCAN": [14.5, 31.7, 26.6, 0.4, -2.8, 3.4]}, "relaxation_volume_Å3": {"HSE06": 21.7, "DD-r²SCAN": 19.8, "r²SCAN": 20.4}, "relaxation_volume_with_the_Fermi_level_at_the_conduction_band_Å3": {"HSE06": 19.4, "DD-r²SCAN": 21.0, "r²SCAN": 20.9}, "slopes_of_the_formation_energy": {"meV_per_%_of_biaxial_strain": {"(0 0 1)": {"HSE06": -181, "DD-r²SCAN": -199, "r²SCAN": -203}}, "meV_per_%_of_strain_under_uniaxial_stress": {"[1 0 0]": {"HSE06": -17, "DD-r²SCAN": -7, "r²SCAN": -12}}}}, {"charge": 3, "net_spin_μB": 1, "structure_in_HSE06": {"point_group_within_0.04_Å": "1", "in_words": "One Zr lies between the sites, with 5 O at 2.02 to 2.18 Å, 2 O at 2.37 to 2.40 Å and 1 Zr at 2.57 Å. The host's other largest moves are Zr by 0.46 Å, O by 0.41 Å and Zr by 0.33 Å. The largest moments, in μB, are 0.37 on Zr and 0.33 on Zr.", "nearest_atoms_Å": ["Zr 0.00 0.00 0.00", "O -1.64 1.17 0.55", "O 0.74 -1.15 -1.52", "O 1.22 1.53 -0.53", "O 0.68 0.64 1.97", "O 0.23 -1.83 1.05", "O -1.04 0.97 -1.89", "O -1.99 -1.33 0.18", "Zr -1.24 -0.42 2.21", "Zr 2.64 0.03 -1.37"]}, "Bader_charges_and_volumes_in_HSE06": "Zr +2.28 e and 9.8 Å³", "elastic_dipole_eV": {"HSE06": [16.2, 28.1, 29.0, 0.0, -3.8, 1.2], "DD-r²SCAN": [14.3, 29.5, 24.9, 0.5, -3.5, 1.4], "r²SCAN": [14.0, 28.3, 23.9, 0.6, -3.6, 1.5]}, "relaxation_volume_Å3": {"HSE06": 19.3, "DD-r²SCAN": 18.5, "r²SCAN": 19.0}, "relaxation_volume_with_the_Fermi_level_at_the_conduction_band_Å3": {"HSE06": 17.6, "DD-r²SCAN": 19.4, "r²SCAN": 19.3}, "slopes_of_the_formation_energy": {"meV_per_%_of_biaxial_strain": {"(0 0 1)": {"HSE06": -185, "DD-r²SCAN": -198, "r²SCAN": -196}}, "meV_per_%_of_strain_under_uniaxial_stress": {"[1 0 0]": {"HSE06": -30, "DD-r²SCAN": -26, "r²SCAN": -28}}}}, {"charge": 2, "net_spin_μB": 0, "structure_in_HSE06": {"point_group_within_0.1_Å": "1", "in_words": "One Zr lies between the sites, with 5 O at 2.11 to 2.17 Å, 2 O at 2.41 to 2.44 Å, 1 Zr at 2.55 Å and 3 Zr at 2.83 to 3.00 Å. The host's other largest moves are O by 0.43 Å and Zr by 0.40 Å.", "nearest_atoms_Å": ["Zr 0.00 0.00 0.00", "O -1.71 1.22 0.52", "O 0.61 0.67 1.98", "O 0.68 -1.23 -1.59", "O 1.18 1.66 -0.54", "O 0.13 -1.82 1.09", "O -1.09 0.99 -1.91", "O -2.06 -1.29 0.19", "Zr -1.31 -0.38 2.15", "Zr 2.46 0.07 -1.40", "Zr -0.66 -2.68 -0.83", "Zr -0.66 2.82 -0.79"]}, "Bader_charges_and_volumes_in_HSE06": "Zr +1.99 e and 10.6 Å³", "elastic_dipole_eV": {"HSE06": [12.2, 24.1, 24.4, 0.4, -4.2, 1.4], "DD-r²SCAN": [10.1, 25.3, 21.7, 1.0, -3.9, 2.0], "r²SCAN": [10.3, 24.6, 21.1, 1.1, -4.0, 2.0]}, "relaxation_volume_Å3": {"HSE06": 16.0, "DD-r²SCAN": 15.4, "r²SCAN": 16.1}, "relaxation_volume_with_the_Fermi_level_at_the_conduction_band_Å3": {"HSE06": 14.9, "DD-r²SCAN": 16.0, "r²SCAN": 16.4}, "slopes_of_the_formation_energy": {"meV_per_%_of_biaxial_strain": {"(0 0 1)": {"HSE06": -149, "DD-r²SCAN": -147, "r²SCAN": -151}}, "meV_per_%_of_strain_under_uniaxial_stress": {"[1 0 0]": {"HSE06": -15, "DD-r²SCAN": -5, "r²SCAN": -10}}}}], "levels": [{"transition": "(+4/+3)", "above_the_valence_band_eV": {"HSE06": 2.94, "DD-r²SCAN": 3.27, "r²SCAN": 2.19}, "growth_of_its_distance_from_the_valence_band_meV_per_GPa": {"HSE06": -15, "DD-r²SCAN": -8, "r²SCAN": -9}, "growth_of_its_distance_from_the_conduction_band_meV_per_GPa": {"HSE06": 11, "DD-r²SCAN": 10, "r²SCAN": 10}}, {"transition": "(+3/+2)", "above_the_valence_band_eV": {"HSE06": 3.65, "DD-r²SCAN": 4.12, "r²SCAN": 2.85}, "growth_of_its_distance_from_the_valence_band_meV_per_GPa": {"HSE06": -21, "DD-r²SCAN": -19, "r²SCAN": -18}, "growth_of_its_distance_from_the_conduction_band_meV_per_GPa": {"HSE06": 17, "DD-r²SCAN": 21, "r²SCAN": 18}}], "agreement_of_the_methods": "Each of the defect's volumes and slopes has 3 methods. Of the 16 that aren't close to zero, they agree on every sign, and their range is a median 10% of the largest size. They agree on the order of the charges' volumes.", "series_in_HSE06": {"hydrostatic_pressure": {"volume_change_%": [-1.5, 0.0, 1.5], "pressure_GPa": [2.91, 0.0, -3.05], "band_gap_eV": [5.294, 5.296, 5.311], "charge_+4": {"change_in_formation_energy_meV": [376, 0, -462], "the_same_at_the_conduction_band_meV": [368, 0, -403], "mean_distance_from_Zr_to_its_5_nearest_O_Å": [2.041, 2.051, 2.061]}, "charge_+3": {"change_in_formation_energy_meV": [340, 0, -399], "the_same_at_the_conduction_band_meV": [334, 0, -354], "mean_distance_from_Zr_to_its_5_nearest_O_Å": [2.083, 2.091, 2.1]}, "charge_+2": {"change_in_formation_energy_meV": [286, 0, -324], "the_same_at_the_conduction_band_meV": [282, 0, -294], "mean_distance_from_Zr_to_its_5_nearest_O_Å": [2.129, 2.139, 2.147]}, "(+4/+3)_above_the_valence_band_eV": [2.904, 2.94, 3.004], "(+3/+2)_above_the_valence_band_eV": [3.601, 3.655, 3.73]}, "biaxial_strain_on_(0 0 1)": {"strain_%": [-2.0, -1.0, 0.0, 1.0, 2.0], "stress_GPa": [-8.19, -4.09, 0.0, 3.97, 7.74], "volume_change_per_unit_strain": 1.05, "band_gap_eV": [5.553, 5.396, 5.296, 5.226, 5.17], "rise_of_the_valence_top_beyond_its_mean_slope_meV": [-42, -12, 0, -10, -36], "charge_+4": {"change_in_formation_energy_meV": [175, 129, 0, -213, -491], "the_same_at_the_conduction_band_meV": [1203, 528, 0, -494, -996], "mean_distance_from_Zr_to_its_5_nearest_O_Å": [2.053, 2.05, 2.051, 2.054, 2.059]}, "charge_+3": {"change_in_formation_energy_meV": [257, 152, 0, -208, -460], "the_same_at_the_conduction_band_meV": [1028, 451, 0, -418, -839], "mean_distance_from_Zr_to_its_5_nearest_O_Å": [2.088, 2.088, 2.091, 2.096, 2.102]}, "charge_+2": {"change_in_formation_energy_meV": [243, 130, 0, -164, -359], "the_same_at_the_conduction_band_meV": [757, 330, 0, -304, -612], "mean_distance_from_Zr_to_its_5_nearest_O_Å": [2.135, 2.136, 2.139, 2.143, 2.148]}, "(+4/+3)_above_the_valence_band_eV": [3.022, 2.963, 2.94, 2.945, 2.971], "(+3/+2)_above_the_valence_band_eV": [3.641, 3.634, 3.655, 3.699, 3.756]}, "uniaxial_stress_along_[1 0 0]": {"strain_%": [-1.0, 0.0, 1.0], "stress_GPa": [-2.3, 0.0, 2.43], "volume_change_per_unit_strain": 0.47, "band_gap_eV": [5.296, 5.296, 5.285], "charge_+4": {"change_in_formation_energy_meV": [15, 0, -33], "the_same_at_the_conduction_band_meV": [15, 0, -78], "mean_distance_from_Zr_to_its_5_nearest_O_Å": [2.049, 2.051, 2.052]}, "charge_+3": {"change_in_formation_energy_meV": [27, 0, -40], "the_same_at_the_conduction_band_meV": [27, 0, -74], "mean_distance_from_Zr_to_its_5_nearest_O_Å": [2.089, 2.091, 2.094]}, "charge_+2": {"change_in_formation_energy_meV": [8, 0, -25], "the_same_at_the_conduction_band_meV": [8, 0, -47], "mean_distance_from_Zr_to_its_5_nearest_O_Å": [2.135, 2.139, 2.14]}, "(+4/+3)_above_the_valence_band_eV": [2.952, 2.94, 2.933], "(+3/+2)_above_the_valence_band_eV": [3.636, 3.655, 3.67]}}, "run_times": ["HSE06 relaxation and search for lower states of the perfect supercell, in the DFT code (144 atoms): 37 s on one H200.", "HSE06 relaxation and search for lower states, in the DFT code, 3 runs (145 atoms): 35 to 60 s each on one H100.", "HSE06 relaxations and searches for lower states under strain of the perfect supercell, in the DFT code, 2 runs (144 atoms): 54 to 107 s each on one H100.", "HSE06 relaxations and searches for lower states under strain of the perfect supercell, in the DFT code (144 atoms): 51 s on one H200.", "HSE06 relaxations and searches for lower states under strain, in the DFT code, 3 runs (145 atoms): 213 to 371 s each on one H100.", "DD-r²SCAN relaxation and search for lower states of the perfect supercell, in the DFT code (144 atoms): 49 s on one H200.", "DD-r²SCAN relaxation and search for lower states, in the DFT code, 3 runs (145 atoms): 43 to 127 s each on one H100.", "r²SCAN relaxation and search for lower states of the perfect supercell, in the DFT code (144 atoms): 147 s on 8 vCPUs (AMD EPYC).", "r²SCAN relaxation and search for lower states, in the DFT code, 3 runs (145 atoms): 539 to 2,122 s each on 8 vCPUs (Intel Xeon)."]}